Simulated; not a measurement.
{"material": "R-3m SrZrN₂(10-14) on P6₃mc MgTe(11-20)", "family": "junctions of semiconductors and insulators", "design": {"substrate": "MgTe", "film": "SrZrN2", "fit": 1}, "method": "One abrupt interface between two stoichiometric slabs in vacuum, at 0 K, with the film strained to the substrate. Indices are on the axes of each space group's standard setting. Each crystal was relaxed beforehand in r²SCAN+rVV10 in VASP. The learned potential PET-MAD ranked its faces and endings, and with D3 chose the arrangement, and but for magnetic metals and some other magnets set the film's thinning and inner displacements and each slab's far face, which DFT holds as they are. r²SCAN+rVV10 in our DFT code (PAW, 480 eV, dipole correction) relaxed up to 6 Å on each side of the interface, and the same atoms of each slab alone, for up to three pairs of endings. The values are those of the pair with the highest work of separation less the cost of its two cuts, which is the potential's less what the bare slabs gain in DFT. Band edges are those of the unstrained bulk crystals in HSE06, plus any spin–orbit shift from r²SCAN in VASP, lined up by the atoms' potentials in each slab's middle, and followed to the interface along any field there.", "check_against_measurements": {"summary": "The valence offsets were compared with published measurements on 103 pairs, whatever face was measured, and the conduction offsets on 40, many of them derived from measured gaps. They were 0.91 and 0.93 eV off (root mean square). Half of the valence offsets were within 0.38 eV, but 19 missed by over 1 eV, and the worst by 3.9 eV. Sorted afterwards, those with a face that is said to be made neutral by a partly filled plane, or with a warning of a field, did no better than predicting no change, and those with a gap of over 6 eV were about 1.2 eV off. The work and the dipole are unchecked. About a fifth of the library was added after this comparison: most of its magnets, ordered alloys and semimetals, every crystal of over 24 atoms, and those with Pr, Nd or a noble gas.", "properties": {"valence offset": {"bar": "missed, with a mean error in a change of 0.92 eV, against a bar of 0.35 and 1.76 for predicting no change", "least_change_taken_as_resolved": "0.95 eV"}, "conduction offset": {"bar": "missed, with a mean error in a change of 0.70 eV, against a bar of 0.35 and 1.42 for predicting no change", "least_change_taken_as_resolved": "0.95 eV"}}}, "known_limit": "Our DFT code often warns that a k-mesh, which is shifted off Γ, lacks the crystal's symmetry. For 107 bulk crystals with that warning, the HSE06 gaps were within 0.1 eV of VASP's. Its effect on the slabs is untested.", "warnings": ["Nothing tests how far the two crystals would react in time, or whether this interface could be grown. Other faces, endings or oxygen contents can give very different values."], "caution": "Some of these results are doubtful; see the notes after them.", "substrate": {"formula": "MgTe", "space_group": "P6_3mc", "lattice_lengths_A": [4.554, 4.554, 7.436], "face": "(11-20)", "cells_in_the_ending": 1, "outer_planes_before_relaxing": "Mg₂Te₂, Mg₂Te₂ at 2.3 Å", "on_the_relaxed_bare_face": "each element's outermost atom lies at a depth of 0.0 Å for Te and 0.7 Å for Mg", "hse06_gap_eV": 3.11, "r2scan_rvv10_gap_without_spin_orbit_coupling_eV": 3.15, "spin_orbit_coupling_included": true, "bare_ionisation_energy_eV": 6.21, "bare_electron_affinity_eV": 3.1}, "film": {"formula": "SrZrN2", "space_group": "R-3m", "lattice_lengths_A": [3.37, 3.37, 17.731], "face": "(10-14)", "cells_in_the_ending": 1, "outer_planes_before_relaxing": "SrZrN, N at 0.3 Å, SrZrN at 2.5 Å, N at 2.8 Å", "on_the_relaxed_bare_face": "each element's outermost atom lies at a depth of 0.0 Å for Sr, 0.2 Å for N and 0.5 Å for Zr", "note": "The lattice lengths are the unstrained crystal's, and the bare levels the strained film's.", "hse06_gap_eV": 1.15, "r2scan_rvv10_gap_without_spin_orbit_coupling_eV": 0.6, "spin_orbit_coupling_included": true, "bare_ionisation_energy_eV": 3.3, "bare_electron_affinity_eV": 2.16}, "fit": "5 cells of SrZrN₂(10-14) on 2 of MgTe(11-20), with [3-2-1-1] along [1-100], in 117.3 Å² and 264 atoms; the film is strained by +1.7% and −3.2% in the plane and +0.7% along its normal", "values": {"valence_offset_eV": 1.19, "conduction_offset_eV": -0.77, "work_of_separation_J_per_m2": 0.65, "shortest_distance_across_A": 2.03, "interface_dipole_eV": -1.72, "alignment": "straddling (type I), with the lower conduction edge in SrZrN₂ and the higher valence edge in SrZrN₂"}, "standard_errors": {}, "definitions": {"valence_offset_eV": "The film's valence edge less the substrate's.", "conduction_offset_eV": "The film's conduction edge less the substrate's.", "work_of_separation_J_per_m2": "The energy to part the interface into two relaxed slabs, with the film still strained.", "shortest_distance_across_A": "The shortest distance between an atom of the substrate and one of the film.", "interface_dipole_eV": "How far joining raises the film's levels against the substrate's, from where a common vacuum level puts them."}, "search": ["the learned potential PET-MAD, with D3's dispersion, relaxed 32 placings, and has a work of separation of 0.67 J/m² for this one", "MgTe ends, before relaxing and in one cell of its face, in Mg₂Te₂, Mg₂Te₂ at 2.3 Å", "SrZrN₂ ends, before relaxing and in one cell of its face, in SrZrN, N at 0.3 Å, SrZrN at 2.5 Å, N at 2.8 Å"], "other_endings": [], "bonding": "shortest distance across 2.03 Å (N–Mg, the film's atom first); contacts within 1.17 times their covalent radii and 0.7 Å of both atoms' shortest: N–Mg 1.7 per nm² at 2.03–2.07 Å, Sr–Te 3.4 per nm² at 3.15–3.51 Å, Zr–Te 0.9 per nm² at 3.24 Å", "structure": {"cell_A": [[0.0, 7.888, 0.0], [-14.872, 0.0, 0.0], [0.0, 0.0, 56.0]], "symbols": "Mg Mg Te Te Mg Mg Te Te Mg Mg Te Te Mg Mg Te Te Mg Mg Te Te Mg Mg Te Te Mg Mg Te Te Mg Mg Te Te Mg Mg Te Te Mg Mg Te Te Mg Mg Te Te Mg Mg Te Te Mg Mg Te Te Mg Mg Te Te Mg Mg Te Te Mg Mg Te Te N Sr Zr N N Sr Zr N N Sr Zr N N Sr Zr N N Sr Zr N N Sr Zr N N Sr Zr N N Sr Zr N N Sr Zr N N Sr Zr N N Sr Zr N N Sr Zr N N Sr Zr N N Sr Zr N N Sr Zr N N Sr Zr N N Sr Zr N N Sr Zr N N Sr Zr N N Sr Zr N N Sr Zr N N Sr Zr N N Sr Zr N N Sr Zr N N Sr Zr N N Sr Zr N N Sr Zr N N Sr Zr N N Sr Zr N N Sr Zr N N Sr Zr N N Sr Zr N N Sr Zr N N Sr Zr N N Sr Zr N N Sr Zr N N Sr Zr N N Sr Zr N N Sr Zr N N Sr Zr N N Sr Zr N N Sr Zr N N Sr Zr N N Sr Zr N N Sr Zr N N Sr Zr N N Sr Zr N N Sr Zr N N Sr Zr N N Sr Zr N", "substrate_atoms": 64, "positions_from_the_learned_potential_A": [[-7.76, 0.87, 8.0], [-4.04, 7.03, 8.0], [-2.86, 1.47, 7.28], [-6.58, 6.43, 7.28], [-7.38, 5.28, 9.66], [-3.67, 2.61, 9.66], [-2.76, 5.27, 9.73], [-6.49, 2.62, 9.73], [-7.42, 1.31, 12.01], [-3.7, 6.57, 12.01], [-2.77, 1.31, 12.01], [-6.49, 6.57, 12.01], [-7.42, 5.26, 14.29], [-3.7, 2.63, 14.29], [-2.77, 5.26, 14.29], [-6.49, 2.63, 14.29], [-7.42, 1.31, 16.56], [-3.7, 6.57, 16.56], [-2.77, 1.31, 16.56], [-6.49, 6.57, 16.56], [-7.36, 5.26, 18.93], [-3.8, 2.64, 18.71], [-2.87, 5.28, 18.93], [-6.57, 2.54, 18.94], [-7.54, 1.02, 21.14], [-3.95, 6.74, 21.1], [-2.81, 1.39, 21.0], [-6.64, 6.24, 21.49], [-7.99, 4.32, 24.03], [-4.24, 3.37, 22.26], [-2.85, 5.44, 23.34], [-6.35, 2.15, 23.44], [-0.32, 0.87, 8.0], [-11.47, 7.03, 8.0], [-10.3, 1.47, 7.28], [-14.01, 6.43, 7.28], [-14.82, 5.28, 9.66], [-11.1, 2.61, 9.66], [-10.2, 5.27, 9.73], [-13.92, 2.62, 9.73], [-14.85, 1.31, 12.01], [-11.13, 6.57, 12.01], [-10.21, 1.31, 12.01], [-13.93, 6.57, 12.01], [-14.85, 5.26, 14.29], [-11.13, 2.63, 14.29], [-10.21, 5.26, 14.29], [-13.93, 2.63, 14.29], [-14.85, 1.31, 16.56], [-11.13, 6.57, 16.56], [-10.21, 1.31, 16.56], [-13.93, 6.57, 16.56], [-0.07, 5.27, 18.74], [-11.05, 2.61, 18.94], [-10.14, 5.25, 18.77], [-13.87, 2.71, 18.77], [-0.03, 1.41, 20.95], [-11.1, 6.7, 20.9], [-10.29, 1.41, 21.41], [-13.92, 6.71, 20.91], [-0.3, 4.98, 22.54], [-11.25, 2.77, 23.94], [-10.38, 5.27, 23.1], [-14.1, 2.62, 23.29], [-5.11, 2.41, 48.48], [-8.75, 6.04, 48.72], [-7.31, 2.85, 48.26], [-6.43, 5.11, 48.24], [-7.34, 2.95, 46.18], [-5.0, 1.95, 46.01], [-6.48, 5.23, 46.04], [-8.64, 5.7, 45.86], [-6.5, 5.2, 43.75], [-7.16, 2.62, 43.58], [-8.65, 5.77, 43.58], [-4.85, 1.61, 43.41], [-8.67, 5.85, 41.3], [-6.35, 4.84, 41.12], [-4.87, 1.68, 41.13], [-7.01, 2.25, 40.95], [-4.88, 1.76, 38.84], [-8.51, 5.48, 38.67], [-7.03, 2.32, 38.67], [-6.2, 4.47, 38.5], [-7.04, 2.4, 36.39], [-4.73, 1.39, 36.22], [-6.22, 4.54, 36.22], [-8.36, 5.11, 36.04], [-6.23, 4.62, 33.93], [-6.89, 2.03, 33.76], [-8.38, 5.19, 33.76], [-4.58, 1.02, 33.59], [-8.39, 5.26, 31.48], [-6.08, 4.25, 31.31], [-4.59, 1.09, 31.31], [-6.74, 1.66, 31.14], [-4.61, 1.17, 29.05], [-8.21, 4.94, 28.77], [-6.72, 1.65, 28.84], [-5.91, 3.91, 28.67], [-6.85, 1.65, 26.71], [-7.42, 7.18, 25.87], [-8.88, 2.26, 26.61], [-8.06, 4.43, 26.09], [-2.14, 3.99, 48.48], [-5.77, 7.62, 48.72], [-4.33, 4.43, 48.26], [-3.46, 6.68, 48.24], [-4.37, 4.53, 46.18], [-2.03, 3.53, 46.01], [-3.51, 6.81, 46.04], [-5.67, 7.28, 45.86], [-3.53, 6.78, 43.75], [-4.19, 4.2, 43.58], [-5.68, 7.35, 43.58], [-1.88, 3.18, 43.41], [-5.69, 7.42, 41.3], [-3.38, 6.42, 41.12], [-1.89, 3.26, 41.13], [-4.04, 3.83, 40.95], [-1.9, 3.33, 38.84], [-5.54, 7.06, 38.67], [-4.05, 3.9, 38.67], [-3.23, 6.05, 38.5], [-4.07, 3.98, 36.39], [-1.75, 2.97, 36.22], [-3.24, 6.12, 36.22], [-5.39, 6.69, 36.04], [-3.25, 6.19, 33.93], [-3.91, 3.61, 33.76], [-5.4, 6.76, 33.76], [-1.6, 2.6, 33.59], [-5.42, 6.84, 31.48], [-3.1, 5.83, 31.31], [-1.62, 2.67, 31.31], [-3.76, 3.24, 31.14], [-1.63, 2.76, 29.06], [-5.27, 6.52, 28.84], [-3.76, 3.24, 28.83], [-2.94, 5.47, 28.7], [-3.82, 3.3, 26.64], [-4.49, 0.83, 26.03], [-5.84, 4.02, 26.57], [-5.16, 6.01, 26.4], [-14.04, 5.56, 48.48], [-2.8, 1.31, 48.72], [-1.36, 6.01, 48.26], [-0.48, 0.37, 48.24], [-1.39, 6.11, 46.18], [-13.93, 5.11, 46.01], [-0.53, 0.5, 46.04], [-2.69, 0.97, 45.86], [-0.56, 0.47, 43.75], [-1.22, 5.77, 43.58], [-2.7, 1.04, 43.58], [-13.78, 4.76, 43.41], [-2.72, 1.11, 41.3], [-0.4, 0.11, 41.12], [-13.79, 4.84, 41.13], [-1.07, 5.4, 40.95], [-13.8, 4.91, 38.84], [-2.56, 0.75, 38.67], [-1.08, 5.48, 38.67], [-0.25, 7.62, 38.5], [-1.09, 5.55, 36.39], [-13.65, 4.55, 36.22], [-0.27, 7.7, 36.22], [-2.41, 0.38, 36.04], [-0.28, 7.77, 33.93], [-0.94, 5.19, 33.76], [-2.43, 0.45, 33.76], [-13.5, 4.18, 33.59], [-2.44, 0.53, 31.48], [-0.13, 7.41, 31.31], [-13.51, 4.25, 31.31], [-0.79, 4.82, 31.14], [-13.5, 4.32, 29.03], [-2.31, 0.22, 28.85], [-0.84, 4.8, 28.85], [-14.84, 7.05, 28.74], [-0.84, 4.95, 26.67], [-1.48, 2.41, 25.95], [-2.93, 5.61, 26.55], [-2.18, 7.62, 26.42], [-11.06, 7.14, 48.48], [-14.7, 2.89, 48.72], [-13.26, 7.59, 48.26], [-12.38, 1.95, 48.24], [-13.29, 7.68, 46.18], [-10.95, 6.69, 46.01], [-12.43, 2.08, 46.04], [-14.59, 2.54, 45.86], [-12.45, 2.05, 43.75], [-13.11, 7.35, 43.58], [-14.6, 2.62, 43.58], [-10.8, 6.34, 43.41], [-14.62, 2.69, 41.3], [-12.3, 1.68, 41.12], [-10.82, 6.41, 41.13], [-12.96, 6.98, 40.95], [-10.83, 6.49, 38.84], [-14.46, 2.33, 38.67], [-12.98, 7.06, 38.67], [-12.15, 1.31, 38.5], [-12.99, 7.13, 36.39], [-10.68, 6.12, 36.22], [-12.16, 1.39, 36.22], [-14.31, 1.96, 36.04], [-12.18, 1.46, 33.93], [-12.84, 6.77, 33.76], [-14.33, 2.03, 33.76], [-10.52, 5.75, 33.59], [-14.34, 2.1, 31.48], [-12.02, 1.1, 31.31], [-10.54, 5.83, 31.31], [-12.69, 6.4, 31.14], [-10.54, 5.88, 29.02], [-14.22, 1.77, 28.89], [-12.73, 6.36, 28.89], [-11.86, 0.77, 28.7], [-12.75, 6.54, 26.68], [-13.43, 4.03, 26.17], [-0.01, 7.16, 26.66], [-14.07, 1.26, 26.51], [-8.09, 0.83, 48.48], [-11.72, 4.46, 48.72], [-10.28, 1.28, 48.26], [-9.41, 3.53, 48.24], [-10.32, 1.37, 46.18], [-7.98, 0.38, 46.01], [-9.46, 3.65, 46.04], [-11.62, 4.12, 45.86], [-9.48, 3.63, 43.75], [-10.14, 1.04, 43.58], [-11.63, 4.19, 43.58], [-7.83, 0.03, 43.41], [-11.64, 4.27, 41.3], [-9.33, 3.26, 41.12], [-7.84, 0.1, 41.13], [-9.99, 0.67, 40.95], [-7.85, 0.18, 38.84], [-11.49, 3.9, 38.67], [-10.0, 0.75, 38.67], [-9.18, 2.89, 38.5], [-10.02, 0.82, 36.39], [-7.7, 7.7, 36.22], [-9.19, 2.97, 36.22], [-11.34, 3.53, 36.04], [-9.2, 3.04, 33.93], [-9.86, 0.45, 33.76], [-11.35, 3.61, 33.76], [-7.55, 7.33, 33.59], [-11.36, 3.68, 31.48], [-9.05, 2.67, 31.31], [-7.56, 7.41, 31.31], [-9.71, 0.08, 31.14], [-7.59, 7.47, 29.08], [-11.23, 3.33, 28.82], [-9.72, 0.05, 28.85], [-8.91, 2.37, 28.66], [-9.72, 0.19, 26.67], [-10.43, 5.6, 26.2], [-11.98, 0.74, 26.64], [-11.09, 2.78, 26.03]], "relaxed_positions_A": [[-7.76, 0.87, 8.0], [-4.04, 7.03, 8.0], [-2.86, 1.47, 7.28], [-6.58, 6.43, 7.28], [-7.38, 5.28, 9.66], [-3.67, 2.61, 9.66], [-2.76, 5.27, 9.73], [-6.49, 2.62, 9.73], [-7.42, 1.31, 12.01], [-3.7, 6.57, 12.01], [-2.77, 1.31, 12.01], [-6.49, 6.57, 12.01], [-7.42, 5.26, 14.29], [-3.7, 2.63, 14.29], [-2.77, 5.26, 14.29], [-6.49, 2.63, 14.29], [-7.42, 1.31, 16.56], [-3.7, 6.57, 16.56], [-2.77, 1.31, 16.56], [-6.49, 6.57, 16.56], [-7.37, 5.25, 18.92], [-3.77, 2.64, 18.75], [-2.85, 5.29, 18.9], [-6.55, 2.54, 18.91], [-7.52, 1.03, 21.11], [-3.91, 6.74, 21.1], [-2.81, 1.41, 21.06], [-6.61, 6.26, 21.41], [-7.97, 4.31, 24.09], [-4.26, 3.36, 22.36], [-2.87, 5.46, 23.36], [-6.4, 2.12, 23.43], [-0.32, 0.87, 8.0], [-11.47, 7.03, 8.0], [-10.3, 1.47, 7.28], [-14.01, 6.43, 7.28], [-14.82, 5.28, 9.66], [-11.1, 2.61, 9.66], [-10.2, 5.27, 9.73], [-13.92, 2.62, 9.73], [-14.85, 1.31, 12.01], [-11.13, 6.57, 12.01], [-10.21, 1.31, 12.01], [-13.93, 6.57, 12.01], [-14.85, 5.26, 14.29], [-11.13, 2.63, 14.29], [-10.21, 5.26, 14.29], [-13.93, 2.63, 14.29], [-14.85, 1.31, 16.56], [-11.13, 6.57, 16.56], [-10.21, 1.31, 16.56], [-13.93, 6.57, 16.56], [-0.04, 5.28, 18.77], [-11.06, 2.6, 18.96], [-10.16, 5.24, 18.76], [-13.88, 2.7, 18.77], [-0.01, 1.41, 20.99], [-11.1, 6.68, 20.92], [-10.29, 1.4, 21.39], [-13.92, 6.7, 20.95], [-0.33, 4.96, 22.58], [-11.24, 2.78, 23.98], [-10.33, 5.25, 23.09], [-14.08, 2.63, 23.31], [-5.11, 2.4, 48.51], [-8.75, 6.04, 48.76], [-7.3, 2.85, 48.3], [-6.43, 5.1, 48.27], [-7.34, 2.95, 46.22], [-5.0, 1.95, 46.04], [-6.48, 5.23, 46.08], [-8.64, 5.7, 45.9], [-6.5, 5.2, 43.79], [-7.16, 2.61, 43.61], [-8.65, 5.77, 43.62], [-4.85, 1.6, 43.44], [-8.66, 5.84, 41.33], [-6.35, 4.83, 41.16], [-4.86, 1.68, 41.16], [-7.01, 2.25, 40.99], [-4.88, 1.75, 38.88], [-8.51, 5.48, 38.71], [-7.03, 2.32, 38.71], [-6.2, 4.47, 38.53], [-7.04, 2.39, 36.42], [-4.72, 1.39, 36.25], [-6.21, 4.54, 36.25], [-8.36, 5.11, 36.08], [-6.23, 4.61, 33.97], [-6.89, 2.03, 33.8], [-8.38, 5.18, 33.8], [-4.57, 1.02, 33.63], [-8.39, 5.26, 31.52], [-6.07, 4.25, 31.34], [-4.59, 1.09, 31.34], [-6.74, 1.66, 31.17], [-4.6, 1.18, 29.08], [-8.22, 4.94, 28.81], [-6.71, 1.64, 28.88], [-5.9, 3.92, 28.7], [-6.83, 1.68, 26.75], [-7.41, 7.18, 25.98], [-8.87, 2.27, 26.64], [-8.05, 4.42, 26.12], [-2.14, 3.98, 48.51], [-5.77, 7.62, 48.76], [-4.33, 4.43, 48.3], [-3.46, 6.68, 48.27], [-4.36, 4.52, 46.22], [-2.03, 3.53, 46.04], [-3.51, 6.81, 46.08], [-5.67, 7.27, 45.9], [-3.53, 6.78, 43.79], [-4.19, 4.19, 43.61], [-5.68, 7.35, 43.62], [-1.88, 3.18, 43.44], [-5.69, 7.42, 41.33], [-3.38, 6.41, 41.16], [-1.89, 3.26, 41.16], [-4.04, 3.82, 40.99], [-1.9, 3.33, 38.88], [-5.54, 7.05, 38.71], [-4.05, 3.9, 38.71], [-3.23, 6.04, 38.53], [-4.06, 3.97, 36.42], [-1.75, 2.96, 36.25], [-3.24, 6.12, 36.25], [-5.39, 6.69, 36.08], [-3.25, 6.19, 33.97], [-3.91, 3.61, 33.8], [-5.4, 6.76, 33.8], [-1.6, 2.59, 33.63], [-5.41, 6.83, 31.52], [-3.1, 5.83, 31.34], [-1.61, 2.67, 31.34], [-3.76, 3.24, 31.17], [-1.63, 2.76, 29.09], [-5.26, 6.51, 28.87], [-3.75, 3.23, 28.86], [-2.93, 5.47, 28.72], [-3.82, 3.29, 26.66], [-4.48, 0.84, 26.06], [-5.84, 4.0, 26.62], [-5.15, 6.0, 26.43], [-14.04, 5.56, 48.51], [-2.8, 1.31, 48.76], [-1.36, 6.01, 48.3], [-0.48, 0.37, 48.27], [-1.39, 6.1, 46.22], [-13.93, 5.1, 46.04], [-0.53, 0.5, 46.08], [-2.69, 0.96, 45.9], [-0.55, 0.47, 43.79], [-1.21, 5.77, 43.61], [-2.7, 1.04, 43.62], [-13.77, 4.76, 43.44], [-2.72, 1.11, 41.33], [-0.4, 0.1, 41.16], [-13.79, 4.83, 41.16], [-1.06, 5.4, 40.99], [-13.8, 4.91, 38.88], [-2.56, 0.74, 38.71], [-1.08, 5.48, 38.71], [-0.25, 7.62, 38.53], [-1.09, 5.55, 36.42], [-13.65, 4.54, 36.25], [-0.26, 7.7, 36.25], [-2.41, 0.37, 36.08], [-0.28, 7.77, 33.97], [-0.94, 5.18, 33.8], [-2.43, 0.45, 33.8], [-13.5, 4.17, 33.63], [-2.44, 0.52, 31.52], [-0.12, 7.4, 31.34], [-13.51, 4.25, 31.34], [-0.79, 4.81, 31.17], [-13.5, 4.33, 29.05], [-2.31, 0.21, 28.88], [-0.83, 4.81, 28.87], [-14.84, 7.05, 28.76], [-0.84, 4.94, 26.69], [-1.47, 2.43, 25.99], [-2.93, 5.61, 26.59], [-2.17, 7.61, 26.44], [-11.06, 7.14, 48.51], [-14.7, 2.88, 48.76], [-13.25, 7.58, 48.3], [-12.38, 1.95, 48.27], [-13.29, 7.68, 46.22], [-10.95, 6.68, 46.04], [-12.43, 2.07, 46.08], [-14.59, 2.54, 45.9], [-12.45, 2.04, 43.79], [-13.11, 7.35, 43.61], [-14.6, 2.61, 43.62], [-10.8, 6.34, 43.44], [-14.61, 2.69, 41.33], [-12.3, 1.68, 41.16], [-10.81, 6.41, 41.16], [-12.96, 6.98, 40.99], [-10.83, 6.48, 38.88], [-14.46, 2.32, 38.71], [-12.98, 7.05, 38.71], [-12.15, 1.31, 38.53], [-12.99, 7.13, 36.42], [-10.67, 6.12, 36.25], [-12.16, 1.38, 36.25], [-14.31, 1.95, 36.08], [-12.17, 1.46, 33.97], [-12.84, 6.76, 33.8], [-14.32, 2.03, 33.8], [-10.52, 5.75, 33.63], [-14.34, 2.1, 31.52], [-12.02, 1.09, 31.34], [-10.54, 5.82, 31.34], [-12.68, 6.39, 31.17], [-10.54, 5.89, 29.04], [-14.22, 1.77, 28.92], [-12.72, 6.37, 28.91], [-11.86, 0.77, 28.73], [-12.74, 6.53, 26.7], [-13.43, 4.05, 26.22], [-0.01, 7.17, 26.69], [-14.06, 1.25, 26.54], [-8.09, 0.83, 48.51], [-11.72, 4.46, 48.76], [-10.28, 1.27, 48.3], [-9.41, 3.52, 48.27], [-10.31, 1.37, 46.22], [-7.98, 0.37, 46.04], [-9.46, 3.65, 46.08], [-11.62, 4.12, 45.9], [-9.48, 3.62, 43.79], [-10.14, 1.04, 43.61], [-11.63, 4.19, 43.62], [-7.82, 0.03, 43.44], [-11.64, 4.26, 41.33], [-9.32, 3.26, 41.16], [-7.84, 0.1, 41.16], [-9.99, 0.67, 40.99], [-7.85, 0.17, 38.88], [-11.49, 3.9, 38.71], [-10.0, 0.74, 38.71], [-9.17, 2.89, 38.53], [-10.01, 0.82, 36.42], [-7.7, 7.7, 36.25], [-9.19, 2.96, 36.25], [-11.34, 3.53, 36.08], [-9.2, 3.04, 33.97], [-9.86, 0.45, 33.8], [-11.35, 3.6, 33.8], [-7.55, 7.33, 33.63], [-11.36, 3.68, 31.52], [-9.05, 2.67, 31.34], [-7.56, 7.4, 31.34], [-9.71, 0.08, 31.17], [-7.58, 7.48, 29.1], [-11.23, 3.34, 28.85], [-9.71, 0.05, 28.88], [-8.91, 2.37, 28.69], [-9.72, 0.19, 26.71], [-10.43, 5.62, 26.21], [-11.97, 0.75, 26.66], [-11.08, 2.76, 26.04]], "largest_force_eV_per_A": 0.059}, "notes_on_the_results": {"warnings": ["The joined cell has rearranged, moving an atom of Mg in MgTe by 1.4 Å, and another search could end elsewhere."]}, "run_times": ["structure search with the learned potential PET-MAD and D3 (264 atoms): 794 s on 16 vCPUs (AMD EPYC).", "r²SCAN+rVV10 potentials and edges of a bulk crystal in our DFT code, 2 runs (4 atoms): 5 to 13 s each on 16 vCPUs (AMD EPYC).", "HSE06 band edges of a bulk crystal in our DFT code, 2 runs (4 atoms): 11 to 13 s each on 16 vCPUs (AMD EPYC).", "r²SCAN+rVV10 relaxation of a slab in our DFT code, 3 runs (64 to 264 atoms): 141 to 1,411 s each on 16 vCPUs (AMD EPYC, Intel Xeon).", "r²SCAN+rVV10 single point of a slab in our DFT code (264 atoms): 487 s on 60 vCPUs (Intel Xeon).", "r²SCAN+rVV10 single point of a slab in our DFT code, 2 runs (64 to 200 atoms): 56 to 130 s each on 16 vCPUs (AMD EPYC, Intel Xeon)."]}